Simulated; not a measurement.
{"title": "Ordered monolayers of R–C≡CH (R = octadecyl) on bare Al(111)", "method": "Plane-wave PAW DFT in VASP 6.6.1, at 0 K with no vibrations. rev-vdW-DF2 relaxed the structures, and r²SCAN+rVV10, optB88-vdW and BEEF-vdW are single points on those. The three vdW-DFs use VASP's recommended PAW datasets at 500 eV, and r²SCAN+rVV10 harder ones at 600 eV. The single points have real-space projectors, a dipole correction and on a metal a finer mesh of k-points than the relaxations. Smearing is Gaussian, of 0.15 eV on a metal and otherwise 0.03, and energies are extrapolated to none. At each density, rigid molecules with extended chains were packed from random starts, the learned potential PET-MAD-S with D3 relaxed and varied the best of those, and DFT relaxed the lowest few. The free molecule is the lowest of up to four conformers, with its chain extended.", "known_errors": "This kind of calculation missed our marks against measured monolayers, each of which was compared at its measured density, or else at the one with the lowest energy per molecule. For 33 layers the change of work function was off by 0.5 to 0.6 eV (69 to 87%, by the functional), mostly too negative, which is about as poor as guessing one value. Only 8 of those were measured from a clean face, and there rev-vdW-DF2 was off by 0.4 eV (56%). The tilts of 22 were off by 23° (109%), mostly too large. The thicknesses of 13 were off by 18%, and the densities of 18 by 19%, both mostly too small. The energies are unchecked. A second, harder search of 55 random layers found a packing over 0.1 eV lower for 3 of them, by up to 0.3 eV (16%). It moved their changes of work function, which depend strongly on the packing, by about 0.14 eV (12%) on average, and by up to 1.6 eV. Finer k-points moved 16 layers' energies by at most 0.02 eV (0.3% on average). The layer is a perfect crystal with at most three molecules in its cell, on a flat face. So small a cell can space the heads unevenly, which overstates a layer's crowding. A real layer has disordered chains, domains and pinholes, and may rebuild the face, as thiolates do on Cu, Ag and Au by binding adatoms. The search started from the stated form of the head, with acidic protons free to move, so another form may be lower. No barrier to forming the layer, or to its falling apart, was calculated. The energies leave out the entropy that a gas loses on binding, and any solvent, so they don't by themselves say which density forms. ", "face": {"name": "bare Al(111)", "made": "The slab was cut from the bulk crystal, with 4 atomic layers. The lowest 2 are held at the bulk's places. It keeps the lattice constants of r²SCAN+rVV10, and was relaxed again in each layer's own cell.", "known_error": "This slab is thin: in single points with six more planes, three layers bound 0.05 to 0.14 eV (3 to 4%) more weakly, and their changes of work function were up to 0.1 eV (8%) more negative."}, "molecule": {"formula": "C₂₀H₃₈", "smiles": "C#CCCCCCCCCCCCCCCCCCC", "R": "octadecyl"}, "equation": "R–C≡CH → RCC* + ½ H₂", "notation": "* marks what is on the face, and a negative energy is downhill from the clean face and the gas. A tilt is from the face's normal, and the thickness runs from the clean face's highest atom to each molecule's highest, both other than H, and is averaged over the cell's molecules. The change of work function is that of the vacuum level over the face, against that under the slab.", "layers": [{"molecules_per_nm²": 4.84, "area_per_molecule_Å²": 20.7, "molecules_in_the_cell": 1, "k_points": "10×10", "energy_of_the_equation_per_molecule_eV": {"rev-vdW-DF2": -1.92, "r²SCAN+rVV10": -1.91, "optB88-vdW": -2.6, "BEEF-vdW": -1.34}, "energy_per_area_in_rev-vdW-DF2_eV_per_nm²": -9.3, "change_of_work_function_eV": {"rev-vdW-DF2": -1.45, "r²SCAN+rVV10": -1.58, "optB88-vdW": -1.39, "BEEF-vdW": -1.39}, "work_function_of_the_clean_slab_eV": {"rev-vdW-DF2": 4.32, "r²SCAN+rVV10": 4.21, "optB88-vdW": 4.26, "BEEF-vdW": 4.32}, "tilt_of_each_tail_degrees": [35], "thickness_Å": 21.3, "gauche_bonds_within_the_cell's_tails": 0, "each_molecule's_bonds_to_the_face_Å": ["C–Al 2.00, C–Al 2.34"], "packings_relaxed_with_the_potential": 56, "DFT's_other_packings_above_it_eV_per_molecule": [0.01, 0.03]}, {"molecules_per_nm²": 4.15, "area_per_molecule_Å²": 24.1, "molecules_in_the_cell": 2, "k_points": "4×9", "energy_of_the_equation_per_molecule_eV": {"rev-vdW-DF2": -2.01, "r²SCAN+rVV10": -1.97, "optB88-vdW": -2.68, "BEEF-vdW": -1.63}, "energy_per_area_in_rev-vdW-DF2_eV_per_nm²": -8.3, "change_of_work_function_eV": {"rev-vdW-DF2": -1.04, "r²SCAN+rVV10": -1.14, "optB88-vdW": -0.98, "BEEF-vdW": -0.96}, "work_function_of_the_clean_slab_eV": {"rev-vdW-DF2": 4.25, "r²SCAN+rVV10": 4.15, "optB88-vdW": 4.21, "BEEF-vdW": 4.27}, "tilt_of_each_tail_degrees": [43, 43], "thickness_Å": 19.5, "gauche_bonds_within_the_cell's_tails": 0, "each_molecule's_bonds_to_the_face_Å": ["C–Al 1.95", "C–Al 2.00, C–Al 2.38"], "packings_relaxed_with_the_potential": 80, "DFT's_other_packings_above_it_eV_per_molecule": [0.04, 0.06]}, {"molecules_per_nm²": 3.63, "area_per_molecule_Å²": 27.6, "molecules_in_the_cell": 1, "k_points": "8×8", "energy_of_the_equation_per_molecule_eV": {"rev-vdW-DF2": -2.0, "r²SCAN+rVV10": -1.97, "optB88-vdW": -2.63, "BEEF-vdW": -1.66}, "energy_per_area_in_rev-vdW-DF2_eV_per_nm²": -7.3, "change_of_work_function_eV": {"rev-vdW-DF2": -1.22, "r²SCAN+rVV10": -1.31, "optB88-vdW": -1.16, "BEEF-vdW": -1.15}, "work_function_of_the_clean_slab_eV": {"rev-vdW-DF2": 4.28, "r²SCAN+rVV10": 4.17, "optB88-vdW": 4.22, "BEEF-vdW": 4.29}, "tilt_of_each_tail_degrees": [49], "thickness_Å": 17.5, "gauche_bonds_within_the_cell's_tails": 0, "each_molecule's_bonds_to_the_face_Å": ["C–Al 2.01, C–Al 2.33"], "packings_relaxed_with_the_potential": 63, "DFT's_other_packings_above_it_eV_per_molecule": [0.01, 0.08]}], "between_the_densities": {"molecules_per_nm²_with_the_lowest_energy_per_molecule": {"rev-vdW-DF2": 4.15, "r²SCAN+rVV10": 4.15, "optB88-vdW": 4.15, "BEEF-vdW": 3.63}, "one_density_is_within_0.05_eV_of_the_lowest_in_every_method": true, "energy_of_each_added_molecule_eV": {"from 3.63 to 4.15 per nm²": {"rev-vdW-DF2": -2.1, "r²SCAN+rVV10": -2.0, "optB88-vdW": -3.0, "BEEF-vdW": -1.4}, "from 4.15 to 4.84 per nm²": {"rev-vdW-DF2": -1.4, "r²SCAN+rVV10": -1.5, "optB88-vdW": -2.1, "BEEF-vdW": 0.4}}, "note": "An added molecule's energy is a small difference between two layers, which magnifies their errors several times."}, "structure_of_one_layer": {"molecules_per_nm²": 4.84, "cell_Å": [[-4.23, -2.442, 0.0], [0.0, -4.885, 0.0], [0.0, 0.0, 54.0]], "atoms_Å": ["Al -2.82 -3.26 1.00 held", "Al -1.41 -4.07 3.30 held", "Al -0.00 -0.01 5.86", "Al -2.88 -3.40 8.20", "Al -1.41 -0.81 1.00 held", "Al 0.00 -1.63 3.30 held", "Al -2.87 -4.91 5.69", "Al -1.48 -0.94 7.93", "Al 0.00 -3.26 1.00 held", "Al -2.82 -1.63 3.30 held", "Al -1.45 -2.49 5.66", "Al -0.09 -3.35 8.31", "C -3.63 -1.96 9.88", "C -3.14 -2.59 10.83", "C -2.58 -3.30 11.97", "C -3.58 -4.25 12.65", "C -3.04 -4.79 13.98", "C -4.00 -5.74 14.68", "C -3.50 -6.22 16.04", "C -4.46 -7.17 16.74", "C -3.97 -7.63 18.11", "C -4.94 -8.58 18.82", "C -4.46 -9.03 20.20", "C -5.43 -9.97 20.91", "C -4.95 -10.41 22.29", "C -5.93 -11.34 23.01", "C -5.45 -11.76 24.40", "C -6.42 -12.68 25.13", "C -5.93 -13.10 26.52", "C -6.90 -14.01 27.27", "C -6.39 -14.41 28.65", "C -7.36 -15.30 29.42", "H -2.22 -2.55 12.70", "H -1.68 -3.87 11.65", "H -4.53 -3.71 12.82", "H -3.81 -5.08 11.96", "H -2.82 -3.94 14.65", "H -2.08 -5.30 13.80", "H -4.20 -6.61 14.03", "H -4.98 -5.24 14.81", "H -3.31 -5.34 16.69", "H -2.52 -6.72 15.91", "H -5.45 -6.68 16.85", "H -4.64 -8.05 16.10", "H -3.79 -6.75 18.75", "H -2.99 -8.13 18.00", "H -5.12 -9.47 18.19", "H -5.92 -8.08 18.92", "H -3.47 -9.53 20.10", "H -4.28 -8.14 20.83", "H -5.61 -10.86 20.28", "H -6.41 -9.47 21.01", "H -4.77 -9.51 22.92", "H -3.97 -10.91 22.20", "H -6.11 -12.23 22.39", "H -6.91 -10.83 23.10", "H -4.46 -12.27 24.31", "H -5.26 -10.86 25.01", "H -7.40 -12.18 25.22", "H -6.60 -13.59 24.52", "H -4.95 -13.60 26.42", "H -5.74 -12.19 27.12", "H -7.88 -13.50 27.36", "H -7.09 -14.92 26.67", "H -6.19 -13.50 29.24", "H -5.42 -14.92 28.55", "H -8.33 -14.79 29.58", "H -7.58 -16.23 28.86", "H -6.96 -15.59 30.40"]}, "run_times": ["rev-vdW-DF2 relaxation of a molecule in VASP, with the learned potential PET-MAD-S choosing the steps (58 atoms): 592 s on 32 vCPUs (AMD EPYC).", "single points of a molecule in VASP, in rev-vdW-DF2, optB88-vdW, BEEF-vdW (58 atoms): 453 s on 32 vCPUs (Intel Xeon).", "single points of a molecule in VASP, in r²SCAN+rVV10 (58 atoms): 410 s on 32 vCPUs (AMD EPYC).", "rev-vdW-DF2 relaxation of a molecule in VASP, with the learned potential PET-MAD-S choosing the steps (2 atoms): 160 s on 8 vCPUs (AMD EPYC).", "single points of a molecule in VASP, in rev-vdW-DF2, optB88-vdW, BEEF-vdW (2 atoms): 206 s on 8 vCPUs (AMD EPYC).", "single points of a molecule in VASP, in r²SCAN+rVV10 (2 atoms): 183 s on 8 vCPUs (AMD EPYC).", "search over packings with the learned potential PET-MAD-S and D3, 2 runs (69 to 73 atoms): 265 to 305 s each on 16 vCPUs (AMD EPYC).", "rev-vdW-DF2 relaxation in VASP, with the learned potential PET-MAD-S choosing the steps, 9 runs (69 to 142 atoms): 1,364 to 8,423 s each on 32 vCPUs (AMD EPYC, Intel Xeon).", "rev-vdW-DF2 relaxation in VASP, with the learned potential PET-MAD-S choosing the steps, 7 runs (12 to 28 atoms): 399 to 1,159 s each on 16 vCPUs (AMD EPYC, Intel Xeon).", "single points in VASP, in rev-vdW-DF2, optB88-vdW, BEEF-vdW, 4 runs (69 to 142 atoms): 1,365 to 2,668 s each on 32 vCPUs (AMD EPYC, Intel Xeon).", "single points in VASP, in r²SCAN+rVV10, 6 runs (12 to 142 atoms): 1,015 to 3,467 s each on 32 vCPUs (AMD EPYC, Intel Xeon).", "single points in VASP, in rev-vdW-DF2, with spin, 3 runs (69 to 142 atoms): 567 to 1,302 s each on 32 vCPUs (AMD EPYC, Intel Xeon).", "single points in VASP, in rev-vdW-DF2, optB88-vdW, BEEF-vdW, 4 runs (12 to 28 atoms): 571 to 1,246 s each on 16 vCPUs (AMD EPYC).", "search over packings with the learned potential PET-MAD-S and D3 (142 atoms): 656 s on 32 vCPUs (AMD EPYC)."]}